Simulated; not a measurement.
{"formula": "Fr2Ga2As2Se", "space_group": "C2/m", "property": "effective masses", "method": {"name": "r²SCAN+rVV10 without spin–orbit coupling or phonons, as the bare bands' conductivity masses, averaged over each edge's carriers at 300 K", "program": "The DFT code and BoltzTraP2 26.3.1", "known_error": "In our tests against HSE06 with spin–orbit coupling, r²SCAN's mean masses were 8% off for the electrons of 12 semiconductors and 13% off for the holes of nine, which were mostly too light."}, "notes": ["A carrier's mass is the harmonic mean over directions.", "The distance to the next band is the least at one k-point, among the states within 0.1 eV of the edge.", "Spin–orbit coupling on its heavy atoms can change the masses markedly.", "Coordinates of k are in the reciprocal axes of the conventional cell.", "The remaining notes are on the crystal's structure and ground state.", "Nearly all the compounds of Fr from which the hull is built are copies of like elements' compounds, so a missing competing phase is likelier than usual."], "caution": "The crystal's structure or ground state is in some doubt; see the notes after the results.", "structure": {"cell": {"a": 13.963, "b": 4.117, "c": 9.135, "beta": 122.58}, "sites": [["Fr", "4i", 0.4243, 0, 0.6431], ["Ga", "4i", 0.1937, 0, 0.0591], ["As", "4i", 0.1957, 0, 0.7832], ["Se", "2a", 0, 0, 0]], "relaxed_in": "r²SCAN+rVV10", "starting_structure": "a guess, made by putting other elements into a known structure and scaling its cell"}, "values": {"electron_mass_mₑ": 0.29, "electron_masses_by_direction_mₑ": {"along b": 0.13, "at 14° from the normal to the bc plane": 0.46, "at 14° from c": 2.2}, "electron_density_of_states_mass_mₑ": 0.69, "effective_density_of_conduction_states_at_300_K_per_cm3": 1.4e+19, "conduction_bottom_at": "near k = (0.89, 0, −0.36)", "distance_to_the_next_conduction_band_eV": 1.24, "hole_mass_mₑ": 0.62, "hole_masses_by_direction_mₑ": {"along b": 0.24, "at 8° from the normal to the bc plane": 2.4, "at 8° from c": 3.2}, "hole_density_of_states_mass_mₑ": 1.1, "effective_density_of_valence_states_at_300_K_per_cm3": 3e+19, "valence_top_at": "Γ", "distance_to_the_next_valence_band_eV": 0.17}, "ground_state": {"method": "r²SCAN+rVV10", "program": "dft", "energy_above_hull_meV_per_atom": 81, "magnetic_order": "none"}, "notes_on_the_results": {"notes": ["The remaining notes are on the crystal's structure and ground state.", "At its size, the gap in r²SCAN+rVV10 is typically 20 to 40% too narrow, by our tests, and can be under half the real one."]}, "run_times": {"this_property": ["r²SCAN+rVV10 single point with band energies, 6 runs (7 atoms, 108 k-points): from 13 s (bands at 81 k-points) to 43 s (bands at 320 k-points) on 16 vCPUs (Intel Xeon), summing to 2.6 min.", "r²SCAN+rVV10 single point with band energies (7 atoms, 108 k-points, bands at 1 k-point): 45 s on 4 vCPUs (Intel Xeon).", "BoltzTraP2, band interpolation and Boltzmann transport (7 atoms, 4 bands, 640 irreducible k-points): 22 s on 4 vCPUs (AMD EPYC).", "Together these used 46 vCPU-minutes."]}}